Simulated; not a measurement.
{"series": "Ordered monolayers: R–SH → RS* + ½ H₂; bare Ta(110); 4.35 molecules per nm²", "what_changes": "the tail", "about": "These values are gathered from the members' own records, and the series may have further members that aren't given here. A pair of members is compared in the methods that have both. The methods disagree on it if two put it in opposite orders, each by more than any stated margin, and it's otherwise too close to tell if one is within that margin. Signs are counted likewise. A percentage is null where the mean size is within the margin. Agreement between methods doesn't show that they're right.", "quantities": [{"quantity": "the energy of the equation, per molecule, in eV", "methods_and_checks": ["Plane-wave PAW DFT in VASP 6.6.1, at 0 K with no vibrations. rev-vdW-DF2 relaxed the structures, and r²SCAN+rVV10, optB88-vdW and BEEF-vdW are single points on those. These calculations missed our marks against measured monolayers, as their changes of work function are off by 69 to 87%, mostly too negative, and their energies are unchecked. A second, harder search of 55 random layers found a packing over 0.1 eV lower for 3 of them, by up to 0.3 eV (16%). It moved their changes of work function, which depend strongly on the packing, by about 0.14 eV (12%) on average, and by up to 1.6 eV."], "members": [{"member": "R = ethyl", "rev-vdW-DF2": -2.87, "r²SCAN+rVV10": -3.16, "optB88-vdW": -2.84, "BEEF-vdW": -2.55}, {"member": "R = butyl", "rev-vdW-DF2": -3.03, "r²SCAN+rVV10": -3.32, "optB88-vdW": -3.06, "BEEF-vdW": -2.71}, {"member": "R = pentafluorophenyl", "rev-vdW-DF2": -2.93, "r²SCAN+rVV10": -3.35, "optB88-vdW": -3.07, "BEEF-vdW": -2.62}, {"member": "R = phenyl", "rev-vdW-DF2": -3.07, "r²SCAN+rVV10": -3.39, "optB88-vdW": -3.11, "BEEF-vdW": -2.71}, {"member": "R = benzyl", "note": "Another packing fell 0.29 eV a molecule lower in rev-vdW-DF2, as its S–C bond parted, so this layer may not last.", "rev-vdW-DF2": -3.07, "r²SCAN+rVV10": -3.37, "optB88-vdW": -3.15, "BEEF-vdW": -2.58}, {"member": "R = octyl", "rev-vdW-DF2": -3.37, "r²SCAN+rVV10": -3.66, "optB88-vdW": -3.53, "BEEF-vdW": -3.0}, {"member": "R = 11-aminoundecyl", "rev-vdW-DF2": -3.7, "r²SCAN+rVV10": -3.98, "optB88-vdW": -3.99, "BEEF-vdW": -3.33}, {"member": "R = 11-hydroxyundecyl", "rev-vdW-DF2": -3.66, "r²SCAN+rVV10": -3.94, "optB88-vdW": -3.94, "BEEF-vdW": -3.29}, {"member": "R = undec-10-enyl", "rev-vdW-DF2": -3.59, "r²SCAN+rVV10": -3.88, "optB88-vdW": -3.84, "BEEF-vdW": -3.23}, {"member": "R = undecyl", "rev-vdW-DF2": -3.61, "r²SCAN+rVV10": -3.89, "optB88-vdW": -3.87, "BEEF-vdW": -3.22}, {"member": "R = 12,12,12-trifluorododecyl", "rev-vdW-DF2": -3.76, "r²SCAN+rVV10": -4.09, "optB88-vdW": -4.09, "BEEF-vdW": -3.36}, {"member": "R = biphenyl-4-yl", "rev-vdW-DF2": -3.38, "r²SCAN+rVV10": -3.69, "optB88-vdW": -3.55, "BEEF-vdW": -2.94}, {"member": "R = dodecyl", "rev-vdW-DF2": -3.68, "r²SCAN+rVV10": -3.96, "optB88-vdW": -3.98, "BEEF-vdW": -3.31}, {"member": "R = octadecyl", "rev-vdW-DF2": -4.21, "r²SCAN+rVV10": -4.5, "optB88-vdW": -4.72, "BEEF-vdW": -3.74}], "agreement": {"margin": 0.1, "all methods": {"on_each_member's_sign": {"agree": 14, "disagree": 0}, "on_each_pair's_order": {"agree": 69, "disagree": 0, "too_close_to_tell": 22}}, "r²SCAN+rVV10 against rev-vdW-DF2": {"on_each_member's_sign": {"agree": 14, "disagree": 0}, "on_each_pair's_order": {"agree": 70, "disagree": 0, "too_close_to_tell": 21}, "mean_difference": -0.304, "mean_absolute_difference_as_percent_of_the_mean_size": 8.9, "mean_absolute_difference_in_changes_between_members_as_percent_of_their_mean_size": 7.3}, "optB88-vdW against rev-vdW-DF2": {"on_each_member's_sign": {"agree": 14, "disagree": 0}, "on_each_pair's_order": {"agree": 71, "disagree": 0, "too_close_to_tell": 20}, "mean_difference": -0.201, "mean_absolute_difference_as_percent_of_the_mean_size": 6.0, "mean_absolute_difference_in_changes_between_members_as_percent_of_their_mean_size": 37.3}, "BEEF-vdW against rev-vdW-DF2": {"on_each_member's_sign": {"agree": 14, "disagree": 0}, "on_each_pair's_order": {"agree": 69, "disagree": 0, "too_close_to_tell": 22}, "mean_difference": 0.381, "mean_absolute_difference_as_percent_of_the_mean_size": 11.1, "mean_absolute_difference_in_changes_between_members_as_percent_of_their_mean_size": 13.5}}}, {"quantity": "the change of work function, in eV", "methods_and_checks": ["Plane-wave PAW DFT in VASP 6.6.1, at 0 K with no vibrations. rev-vdW-DF2 relaxed the structures, and r²SCAN+rVV10, optB88-vdW and BEEF-vdW are single points on those. These calculations missed our marks against measured monolayers, as their changes of work function are off by 69 to 87%, mostly too negative, and their energies are unchecked. A second, harder search of 55 random layers found a packing over 0.1 eV lower for 3 of them, by up to 0.3 eV (16%). It moved their changes of work function, which depend strongly on the packing, by about 0.14 eV (12%) on average, and by up to 1.6 eV."], "members": [{"member": "R = ethyl", "rev-vdW-DF2": -2.37, "r²SCAN+rVV10": -2.56, "optB88-vdW": -2.33, "BEEF-vdW": -2.25}, {"member": "R = butyl", "rev-vdW-DF2": -2.43, "r²SCAN+rVV10": -2.6, "optB88-vdW": -2.39, "BEEF-vdW": -2.34}, {"member": "R = pentafluorophenyl", "rev-vdW-DF2": -0.23, "r²SCAN+rVV10": -0.44, "optB88-vdW": -0.16, "BEEF-vdW": -0.09}, {"member": "R = phenyl", "rev-vdW-DF2": -2.09, "r²SCAN+rVV10": -2.29, "optB88-vdW": -2.05, "BEEF-vdW": -2.01}, {"member": "R = benzyl", "note": "Another packing fell 0.29 eV a molecule lower in rev-vdW-DF2, as its S–C bond parted, so this layer may not last.", "rev-vdW-DF2": -1.89, "r²SCAN+rVV10": -2.07, "optB88-vdW": -1.86, "BEEF-vdW": -1.81}, {"member": "R = octyl", "rev-vdW-DF2": -2.42, "r²SCAN+rVV10": -2.59, "optB88-vdW": -2.38, "BEEF-vdW": -2.35}, {"member": "R = 11-aminoundecyl", "rev-vdW-DF2": -3.21, "r²SCAN+rVV10": -3.39, "optB88-vdW": -3.17, "BEEF-vdW": -3.1}, {"member": "R = 11-hydroxyundecyl", "rev-vdW-DF2": -3.23, "r²SCAN+rVV10": -3.41, "optB88-vdW": -3.19, "BEEF-vdW": -3.11}, {"member": "R = undec-10-enyl", "rev-vdW-DF2": -2.08, "r²SCAN+rVV10": -2.24, "optB88-vdW": -2.04, "BEEF-vdW": -2.0}, {"member": "R = undecyl", "rev-vdW-DF2": -2.36, "r²SCAN+rVV10": -2.53, "optB88-vdW": -2.32, "BEEF-vdW": -2.27}, {"member": "R = 12,12,12-trifluorododecyl", "rev-vdW-DF2": -1.12, "r²SCAN+rVV10": -1.28, "optB88-vdW": -1.08, "BEEF-vdW": -1.03}, {"member": "R = biphenyl-4-yl", "rev-vdW-DF2": -1.95, "r²SCAN+rVV10": -2.13, "optB88-vdW": -1.91, "BEEF-vdW": -1.87}, {"member": "R = dodecyl", "rev-vdW-DF2": -2.42, "r²SCAN+rVV10": -2.59, "optB88-vdW": -2.38, "BEEF-vdW": -2.33}, {"member": "R = octadecyl", "rev-vdW-DF2": -2.43, "r²SCAN+rVV10": -2.59, "optB88-vdW": -2.38, "BEEF-vdW": -2.35}], "agreement": {"margin": 0.3, "all methods": {"on_each_member's_sign": {"agree": 13, "disagree": 0, "too_close_to_tell": 1}, "on_each_pair's_order": {"agree": 62, "disagree": 0, "too_close_to_tell": 29}}, "r²SCAN+rVV10 against rev-vdW-DF2": {"on_each_member's_sign": {"agree": 13, "disagree": 0, "too_close_to_tell": 1}, "on_each_pair's_order": {"agree": 62, "disagree": 0, "too_close_to_tell": 29}, "mean_difference": -0.177, "mean_absolute_difference_as_percent_of_the_mean_size": 8.2, "mean_absolute_difference_in_changes_between_members_as_percent_of_their_mean_size": 2.1}, "optB88-vdW against rev-vdW-DF2": {"on_each_member's_sign": {"agree": 13, "disagree": 0, "too_close_to_tell": 1}, "on_each_pair's_order": {"agree": 65, "disagree": 0, "too_close_to_tell": 26}, "mean_difference": 0.0421, "mean_absolute_difference_as_percent_of_the_mean_size": 2.0, "mean_absolute_difference_in_changes_between_members_as_percent_of_their_mean_size": 0.9}, "BEEF-vdW against rev-vdW-DF2": {"on_each_member's_sign": {"agree": 13, "disagree": 0, "too_close_to_tell": 1}, "on_each_pair's_order": {"agree": 65, "disagree": 0, "too_close_to_tell": 26}, "mean_difference": 0.0943, "mean_absolute_difference_as_percent_of_the_mean_size": 4.4, "mean_absolute_difference_in_changes_between_members_as_percent_of_their_mean_size": 2.7}}}]}